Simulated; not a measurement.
{"formula": "PdTa3S6", "space_group": "P6_3/mcm", "property": "magnetic ground state among collinear orders", "method": {"name": "r²SCAN", "program": "dft", "known_error": "On metals with no moment on V to Ni or in an f shell in our tests, it told rightly whether a magnet has a net moment or is an antiferromagnet in 4 of 7, gave moments to 7 of 18 that have no magnetic order, and made weak magnets' moments several times too large. Its competing phases and elements may have used any of our builds. Put on one zero, their energies agreed within 0.13 meV per atom in nine of ten, but about one magnetic run in fifty ended in another state."}, "notes": ["The moments are spins alone, and a site's is that within a sphere whose radius is about 0.4 of its atom's shortest bond.", "A label such as Ta1 counts that element's sites, in the structure's order.", "The values with spin–orbit coupling rest on a further run, with no atom moved and the spins started along c. All the others leave it out.", "The polarisation is averaged over about 0.1 eV."], "caution": "Some of these results are doubtful; see the notes after them.", "structure": {"cell": {"a": 5.802, "c": 12.53}, "sites": [["Pd", "2b", 0, 0, 0], ["Ta", "2a", 0, 0, 0.25], ["Ta", "4c", "1/3", "2/3", 0.25], ["S", "12k", 0.338, 0, 0.1266]], "relaxed_in": "r²SCAN", "starting_structure": "a guess, made by putting other elements into another crystal's structure, and relaxing or resizing it with learned potentials"}, "values": {"magnetic_order": "ferromagnetic", "kind_of_order_is_decided_in_this_method": false, "net_moment_μB_per_formula_unit": 0.84, "magnetisation_T": 0.053, "site_moments_μB": {"Pd": 0.31, "Ta1": 0.07, "Ta2": 0.05, "S": 0.03}, "spin_polarisation_at_fermi_level_percent": 7, "with_spin_orbit": {"sizes_of_spin_moments_μB": {"Pd": 0.41}, "net_spin_moment_μB_per_formula_unit": 1.03}, "without_it_on_the_same_k_points": {"sizes_of_spin_moments_μB": {"Pd": 0.42}, "net_spin_moment_μB_per_formula_unit": 1.05}, "list_of_orders": [{"order": "parallel spins (0.4 μB on Pd)", "energy_meV_per_magnetic_atom": 0}, {"order": "spins opposed in none of the Pd–Pd pairs at 5.80 Å and half at 6.26 Å (0.2 μB on Pd)", "energy_meV_per_magnetic_atom": 3.5}, {"order": "spins opposed in 2/3 of the Pd–Pd pairs at 5.80 Å and half at 6.26 Å", "energy_meV_per_magnetic_atom": 7.1}, {"order": "spins opposed in 2/3 of the Pd–Pd pairs at 5.80 Å and all at 6.26 Å", "energy_meV_per_magnetic_atom": 7.9}]}, "ground_state": {"method": "r²SCAN", "program": "dft", "energy_above_hull_meV_per_atom": 15}, "notes_on_the_results": {"notes": ["By their coarse meshes of k-points, the list's energies can be several meV off.", "The magnetic order is undecided, since the lowest states are too close to rank with confidence. One of them has opposed spins and no net moment, and the values are for another. DFT often gives a metal weak moments that the real one lacks, so this one's may not be real.", "This is the lowest state found from nine collinear starts. The list's distances and energies, per Pd, are from rougher runs with fewer k-points, on the structure relaxed from parallel spins. With the full k-points, and relaxed only where that promised a gain, the best other state of short period (spins opposed in 2/3 of the pairs at 5.80 Å and all at 6.26 Å) lies 4.7 meV per Pd higher. An order that turns over less often, as with two layers up and two down, or unevenly, as with one spin in four, lies closer to parallel spins, at +3.8 meV per Pd with the full k-points, but isn't counted as the best other state. The list leaves out further states, from +8.4 up."]}}